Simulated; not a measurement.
{"formula": "Zn(HSeO3)2", "space_group": "P2_1/c", "property": "Bader charges", "method": {"name": "r²SCAN, with Bader's analysis of the density", "program": "our DFT code", "known_error": "In our tests on over 100 crystals, our DFT code's and VASP's mean charges of an element differed by 0.01 e in the median, and by about 0.3 e at most, in perchlorates, where our DFT code's match a calculation with all the electrons."}, "notes": ["A Bader charge is not an oxidation state: in a salt it's usually smaller, and in an alloy it also counts how the atoms share the space.", "Our own script averages the atoms' charges, and gives any maximum of the density on a bond between two like atoms of a non-metal or metalloid to those atoms.", "The remaining notes are on the crystal's structure and ground state.", "The gap in r²SCAN is typically 20 to 30% too narrow, by our tests."], "structure": {"cell": {"a": 5.568, "b": 5.313, "c": 10.403, "beta": 120.66}, "sites": [["Zn", "2a", 0, 0, 0], ["H", "4e", 0.301, 0.034, 0.5327], ["Se", "4e", 0.3195, 0.6878, 0.3335], ["O", "4e", 0.1626, 0.5651, 0.7237], ["O", "4e", 0.2669, 0.742, 0.4784], ["O", "4e", 0.3202, 0.2088, 0.5742]], "relaxed_in": "r²SCAN", "starting_structure": "a guess, made by putting other elements into another crystal's structure, and relaxing or resizing it with learned potentials"}, "values": {"mean_charges_e": {"Zn": 1.45, "H": 0.65, "Se": 2.1, "O": -1.16}, "mean_basin_volumes_Å3": {"Zn": 8.8, "H": 1.5, "Se": 15.3, "O": 15.0}}, "ground_state": {"method": "r²SCAN", "program": "our DFT code", "energy_above_hull_meV_per_atom": 0, "magnetic_order": "none"}, "run_times": {"this_property": ["Our DFT code, r²SCAN single point with Bader charges (22 atoms, 150 k-points): 18 s on 16 vCPUs (Intel Xeon)."]}}